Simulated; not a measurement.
{"formula": "Ta3RhAl2C", "space_group": "Fd-3m", "property": "orbital make-up of the electronic states", "method": {"name": "r²SCAN, with Löwdin's projections of the states", "program": "our DFT code", "known_error": "In our tests on 61 crystals, our DFT code and VASP agreed within 0.05 eV on a centre and 1 point on a share nine times in ten, but another choice of orbitals often changes a share by 10 to 60% of itself, and typically moves a centre by 0.1 eV, or by 0.3 for an early metal's d and 0.7 for a metal's p."}, "notes": ["Our DFT code projects the states on free atoms' orbitals, made orthogonal by Löwdin's method, and our own script averages over energy, so counts and shares are approximate.", "A shell's centre is the mean energy of the middle 80% of its filled states, over all its element's atoms, and its marks are the means around their 10% and 90% points. Its count includes its share of the bonds, so a formally empty shell has one too.", "Energies are from the Fermi level, and states are counted down to −12 eV, or −17 for Ta 5d, Al 3p and C 2p. A shell may have gaps between its marks, so its centre is a mean and needn't be a level. Weight in a distant band can pull a mark far out, and the centre too.", "Densities of states are of both spins, and are converged to about 5%, except beside narrow peaks and in dips. Those at the Fermi level are averaged over about 0.1 eV, so beside a steep edge they take in its tail.", "The rest of the states lies in shells that aren't named, such as most elements' outer s, or in no orbital, as between the atoms. Most metals' empty p shells aren't projected on, so their neighbours' counts and shares take in part of that weight.", "These states are calculated without spin–orbit coupling, which would split Ta 5d."], "structure": {"origin_choice": 2, "cell": {"a": 11.685}, "sites": [["Ta", "48f", 0.439, 0.125, 0.125], ["Rh", "16c", 0, 0, 0], ["Al", "32e", 0.2079, 0.2079, 0.2079], ["C", "16d", 0.5, 0.5, 0.5]], "relaxed_in": "r²SCAN", "starting_structure": "a guess, made by putting other elements into another crystal's structure, and relaxing or resizing it with learned potentials"}, "values": {"filled_shells": {"Ta 5d": {"electrons_per_atom": 3.9, "centre_eV": -3.03, "lower_mark_eV": -7.0, "upper_mark_eV": -0.7}, "Rh 4d": {"electrons_per_atom": 8.4, "centre_eV": -3.32, "lower_mark_eV": -5.2, "upper_mark_eV": -1.5}, "Al 3p": {"electrons_per_atom": 2.4, "centre_eV": -3.57, "lower_mark_eV": -7.4, "upper_mark_eV": -0.9}, "C 2p": {"electrons_per_atom": 3.3, "centre_eV": -4.85, "lower_mark_eV": -6.9, "upper_mark_eV": -3.1}}, "states_at_the_fermi_level_per_eV_per_atom": 0.31, "mean_states_per_eV_per_atom_in_ranges_from_the_fermi_level": {"−1.5 to 0 eV": 0.48, "−0.3 to 0 eV": 0.35, "0 to 0.3 eV": 0.36, "0 to 1.5 eV": 0.45}, "shares_at_the_fermi_level_percent": {"Ta 5d": 63, "Rh 4d": 20, "Al 3p": 8, "C 2p": 4, "the rest": 6}, "states_at_the_fermi_level_per_eV_per_atom_of_its_element": {"Ta 5d": 0.46, "Rh 4d": 0.43, "Al 3p": 0.085, "C 2p": 0.086}}, "ground_state": {"method": "r²SCAN", "program": "our DFT code", "energy_above_hull_meV_per_atom": 0, "magnetic_order": "none"}, "notes_on_the_results": {"notes": ["Within 1.5 eV of the Fermi level the density of states, per eV and atom and averaged over about 0.1 eV, is highest (0.69) at −1.10 eV. Within 1.5 eV of the Fermi level it is lowest (0.28) at −0.75 eV."]}, "run_times": {"this_property": ["Our DFT code, r²SCAN single point with density of states (28 atoms, 6×6×6 k-mesh, 10×10×10 k-mesh for the density of states): 36 s on 16 vCPUs (AMD EPYC)."]}}